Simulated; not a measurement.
{"series": "Thermal ALD from RuF5 and AlCl3 and then H2", "what_changes": "the film or its face", "about": "These values are gathered from the members' own records, and the series may have further members that aren't given here. A pair of members is compared in the methods that have both. The methods disagree on it if two put it in opposite orders, each by more than any stated margin, and it's otherwise too close to tell if one is within that margin. Signs are counted likewise. A percentage is null where the mean size is within the margin. Agreement between methods doesn't show that they're right.", "quantities": [{"quantity": "the width of the film's window of self-limited growth up to 400 °C, in K (25 for each temperature in it)", "methods_and_checks": ["Our own mean-field simulations of thermal ALD on one face of the film, every 25 °C from 50 to 650 °C, with rate constants from plane-wave DFT: rev-vdW-DF2's structures and vibrations, and each functional's single points. Doses are 10 Pa of the precursor for 2 s and 100 Pa of each co-reactant for 10 s. optB88-vdW is close kin to rev-vdW-DF2, and RPBE has no dispersion, which can give a molecule a false barrier to landing. The model has only the film's own surface and buries free carbon only where a quantity says so, so it can miss the decomposition that ends a real window. It assumes that by-products never return, so that an uphill cycle can run, that a dose of Si or B limits itself, and that just one layer of a compound film can react in a cycle, and mixes freely. It also assumes that H and a co-reactant's own species don't crowd the precursor's, though in DFT's layers they do. Many windows rest on that, so a note gives rev-vdW-DF2's value with shared crowding where it differs. Each cycle has its own list of steps, whose choice can change a carbon-bearing precursor's growth hundreds of times, and decide whether there is any. A full layer can jam, since a step's products need their whole size in it, which can give a false lack of growth. Growth can be very sensitive to those sizes: making one residue 7% smaller cut one cycle's a hundredfold, and giving fragments that differ only in H their own sizes, in place of one, moved some onsets by over 200 K, in several functionals alike. Growth counts as the film's where it's near its composition, the precursor doesn't go on depositing with its residues, and no one foreign solid stays favoured, with over one atom a nm² of its foreign elements on the face, through all the doses (in unlimited growth, the precursor's) of the last cycle, or of most of the last ones where they swing. One usually is after some dose, so a real film may be impure. Growth doesn't count as self-limited where a longer dose of the precursor, or of a co-reactant with Al or Zn, was found to raise the deposit steeply, to several layers. All four functionals put every checked deposition from a halide, a carbonyl or RuO4 too far uphill, by about half of its enthalpy's mean size, so a lack of growth, or etching, may be false even where they agree. This model missed our pass mark against published processes (70% of each outcome right, and temperatures within 50 K, better than guessing their median and 75% in order). So did an earlier version, whose cases guided its changes. It ran at its own doses, on flat faces, and is fitted to no case, but wasn't built blind to any. Growth counted, self-limited or not, at any temperature that the paper tried, unless one foreign solid stayed favoured. The figures are rev-vdW-DF2's. Its new cases are too few for a pass. Of 6 processes that grew the metal, it grew it in 3, but all of those are just old cases with one more dose. In 6 that grew an oxide or a nitride, it grew no metal, but nothing else either. For 7 precursors, its temperatures of decomposition were a mean 219 K from the published ones (42% of the absolute temperature; +162 K with its sign), or 120 K (23%; +40 K) if their carbon can become graphite, against 85 K for guessing their median. Many of the published ones are only upper bounds, and one is disputed. On the old cases, which are no test of the changes, it grew the metal in 19 of the 24 that did (RPBE in 4, and rev-vdW-DF2 in 2 if every adsorbate crowds every other), and wrongly in 3 of the 11 that didn't. It was off by 78 K (16%; +58 K) in 18 lowest reported temperatures of growth, against 47 K for guessing, and by 267 K (50%; +255 K) in 8 of decomposition, or 126 K (24%; +37 K) with graphite, against 86 K. Temperatures outside 50 to 650 °C count as those ends, and without graphite 9 of the 15 precursors didn't decompose below 650 °C. Most of the processes that grew the metal burn the ligands of Ru, Rh or Ir, and none confirms the model's growth from a chloride, or of a silicide or an aluminide. The model also missed our pass mark on published processes for Co, Cu, Ni, Pt, W and four nitrides, with no silicide or aluminide among them. They were listed beforehand, but the model was then changed after runs on closely related cycles, and a few weren't calculated. In rev-vdW-DF2 it grew the metal in 13 of 15 that did (7 if every adsorbate crowds every other, and 4 in RPBE), though two of those were only a Cu precursor's own decomposition. The count stayed at 13 until more of nitrogen's steps were added, which made it 14, but that came after these results had been seen, so the gain is no test. It grew the metal in just 2 of 12 more that had been set aside as poorer tests. It grew a conducting nitride in 2 of 10 that did, and only from 450 °C. Of 28 that gave an oxide, another nitride or nothing, it wrongly grew the conductor in 11 (4 with that crowding), and nothing in 14. With O₂ or O₃ as the only co-reactant, all 12 processes of Co, Cu, Ni and W really gave oxides, but it gave the metal in 7. It was off by a mean 122 K (23% of the absolute temperature; +89 K with its sign) in 11 lowest reported temperatures of growth, most of all on the nitrides, against 79 K for guessing their median. In 11 temperatures of decomposition, many only bounds and none on Cu or Ni, it was off by 264 K (51%; +264 K), or 135 K (26%; +84 K) with graphite, against 66 K. Those figures count as 650 °C the 2 that didn't grow below that, and the 7 that didn't decompose (1 with graphite)."], "members": [{"member": "RuAl(100)", "note": "AlF or AlF3 or RuF4 (which is assumed to be as volatile as RhF4) leaves as fast as its vapour pressure in the model allows at 375 °C in rev-vdW-DF2; 150 to 175 and 475 to 525 °C in r²SCAN+rVV10; 150 to 175 and 425 °C in optB88-vdW. That rate is an upper bound, and the pressure can be several powers of ten off, so any etching, onset or end of growth there is unsure. Up to 400 °C the film is etched as RuCl3 (which is assumed to be as volatile as RuI3) in only some functionals (400 °C in RPBE), so that may be their error. Near or below the simulated amounts of F*, DFT's layers rebuild the face or react, so their saturation is unsure, and a real face may go on reacting.", "rev-vdW-DF2": 0.0, "r²SCAN+rVV10": 0.0, "optB88-vdW": 0.0, "RPBE": 0.0}, {"member": "RuAl(110)", "note": "AlCl2F or AlF or AlF3 or RuF4 (which is assumed to be as volatile as RhF4) leaves as fast as its vapour pressure in the model allows at 100 to 125 and 375 °C in rev-vdW-DF2; 175 to 200, 425 and 500 °C in r²SCAN+rVV10; 150 to 175 and 425 °C in optB88-vdW; 150 °C in RPBE. That rate is an upper bound, and the pressure can be several powers of ten off, so any etching, onset or end of growth there is unsure. ", "rev-vdW-DF2": 0.0, "r²SCAN+rVV10": 0.0, "optB88-vdW": 0.0, "RPBE": 0.0}], "agreement": {"margin": 25.0, "all methods but RPBE": {"on_each_member's_sign": {"agree": 0, "disagree": 0, "too_close_to_tell": 2}, "on_each_pair's_order": {"agree": 0, "disagree": 0, "too_close_to_tell": 1}}, "all methods": {"on_each_member's_sign": {"agree": 0, "disagree": 0, "too_close_to_tell": 2}, "on_each_pair's_order": {"agree": 0, "disagree": 0, "too_close_to_tell": 1}}, "r²SCAN+rVV10 against rev-vdW-DF2": {"on_each_member's_sign": {"agree": 0, "disagree": 0, "too_close_to_tell": 2}, "on_each_pair's_order": {"agree": 0, "disagree": 0, "too_close_to_tell": 1}, "mean_difference": 0.0, "mean_absolute_difference_as_percent_of_the_mean_size": null, "mean_absolute_difference_in_changes_between_members_as_percent_of_their_mean_size": null}, "optB88-vdW against rev-vdW-DF2": {"on_each_member's_sign": {"agree": 0, "disagree": 0, "too_close_to_tell": 2}, "on_each_pair's_order": {"agree": 0, "disagree": 0, "too_close_to_tell": 1}, "mean_difference": 0.0, "mean_absolute_difference_as_percent_of_the_mean_size": null, "mean_absolute_difference_in_changes_between_members_as_percent_of_their_mean_size": null}, "RPBE against rev-vdW-DF2": {"on_each_member's_sign": {"agree": 0, "disagree": 0, "too_close_to_tell": 2}, "on_each_pair's_order": {"agree": 0, "disagree": 0, "too_close_to_tell": 1}, "mean_difference": 0.0, "mean_absolute_difference_as_percent_of_the_mean_size": null, "mean_absolute_difference_in_changes_between_members_as_percent_of_their_mean_size": null}}}]}